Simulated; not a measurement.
{"series": "The 180° wall on (010), with the tetragonal pattern reversed and the polar layers in register, which is locally Pbca, moving so that the threefold oxygens pass through the cations' plane, into the next tetrahedron along c, in ZrO₂ alloyed with Si, in arrangement 1", "what_changes": "the share of its Zr that is replaced", "about": "These values are gathered from the members' own records, and the series may have further members that aren't given here. A pair of members is compared in the methods that have both. The methods disagree on it if two put it in opposite orders, each by more than any stated margin, and it's otherwise too close to tell if one is within that margin. Signs are counted likewise. A percentage is null where the mean size is within the margin. Agreement between methods doesn't show that they're right.", "quantities": [{"quantity": "the wall's energy, in mJ/m²", "methods_and_checks": ["Plane-wave PAW DFT at 0 K in the DFT code. The structures are r²SCAN+rVV10's, and the other methods are single points on those, scaled to their own lattices. No directly measured wall energy was found to check these against."], "members": [{"member": "1.8%", "r²SCAN+rVV10": -20.0, "r²SCAN": -3.0, "PBEsol": -14.0, "LDA": -28.0, "HSE06": 8.0}, {"member": "3.6%", "note": "Even in a single domain, at least one of the 14 polar rows keeps under a sixth of the pure host's shift, so the domains are only partly polar.", "r²SCAN+rVV10": 7.0, "r²SCAN": 21.0, "PBEsol": 2.0, "LDA": -10.0, "HSE06": 26.0}, {"member": "7.1%", "note": "Even in a single domain, at least one of the 14 polar rows keeps under a sixth of the pure host's shift, so the domains are only partly polar.", "r²SCAN+rVV10": 40.0, "r²SCAN": 54.0, "PBEsol": 28.0, "LDA": 15.0, "HSE06": 56.0}], "agreement": {"margin": 10.0, "all methods": {"on_each_member's_sign": {"agree": 1, "disagree": 0, "too_close_to_tell": 2}, "on_each_pair's_order": {"agree": 3, "disagree": 0}}, "r²SCAN against r²SCAN+rVV10": {"on_each_member's_sign": {"agree": 1, "disagree": 0, "too_close_to_tell": 2}, "on_each_pair's_order": {"agree": 3, "disagree": 0}, "mean_difference": 15.0, "mean_absolute_difference_as_percent_of_the_mean_size": 67.2, "mean_absolute_difference_in_changes_between_members_as_percent_of_their_mean_size": 5.0}, "PBEsol against r²SCAN+rVV10": {"on_each_member's_sign": {"agree": 2, "disagree": 0, "too_close_to_tell": 1}, "on_each_pair's_order": {"agree": 3, "disagree": 0}, "mean_difference": -3.67, "mean_absolute_difference_as_percent_of_the_mean_size": 34.3, "mean_absolute_difference_in_changes_between_members_as_percent_of_their_mean_size": 30.0}, "LDA against r²SCAN+rVV10": {"on_each_member's_sign": {"agree": 2, "disagree": 0, "too_close_to_tell": 1}, "on_each_pair's_order": {"agree": 3, "disagree": 0}, "mean_difference": -16.7, "mean_absolute_difference_as_percent_of_the_mean_size": 74.6, "mean_absolute_difference_in_changes_between_members_as_percent_of_their_mean_size": 28.3}, "HSE06 against r²SCAN+rVV10": {"on_each_member's_sign": {"agree": 1, "disagree": 0, "too_close_to_tell": 2}, "on_each_pair's_order": {"agree": 3, "disagree": 0}, "mean_difference": 21.0, "mean_absolute_difference_as_percent_of_the_mean_size": 94.0, "mean_absolute_difference_in_changes_between_members_as_percent_of_their_mean_size": 20.0}}}]}